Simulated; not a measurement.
{"material": "P-4m2 AlInP₂(100) [zincblende (110)] on R-3m RbLaS₂(10-14)", "family": "junctions of semiconductors and insulators", "design": {"substrate": "RbLaS2", "film": "AlInP2", "fit": 1}, "method": "One abrupt interface between two stoichiometric slabs in vacuum, at 0 K, with the film strained to the substrate. Indices are on the axes of each space group's standard setting. Each crystal was relaxed beforehand in r²SCAN+rVV10 in VASP. The learned potential PET-MAD ranked its faces and endings, and with D3 chose the arrangement, and but for magnetic metals and some other magnets set the film's thinning and inner displacements and each slab's far face, which DFT holds as they are. r²SCAN+rVV10 in our DFT code (PAW, 480 eV, dipole correction) relaxed up to 6 Å on each side of the interface, and the same atoms of each slab alone, for up to three pairs of endings. The values are those of the pair with the highest work of separation less the cost of its two cuts, which is the potential's less what the bare slabs gain in DFT. Band edges are those of the unstrained bulk crystals in HSE06, plus any spin–orbit shift from r²SCAN in VASP, lined up by the atoms' potentials in each slab's middle, and followed to the interface along any field there.", "check_against_measurements": {"summary": "The valence offsets were compared with published measurements on 103 pairs, whatever face was measured, and the conduction offsets on 40, many of them derived from measured gaps. They were 0.91 and 0.93 eV off (root mean square). Half of the valence offsets were within 0.38 eV, but 19 missed by over 1 eV, and the worst by 3.9 eV. Sorted afterwards, those with a face that is said to be made neutral by a partly filled plane, or with a warning of a field, did no better than predicting no change, and those with a gap of over 6 eV were about 1.2 eV off. The work and the dipole are unchecked. About a fifth of the library was added after this comparison: most of its magnets, ordered alloys and semimetals, every crystal of over 24 atoms, and those with Pr, Nd or a noble gas.", "properties": {"valence offset": {"bar": "missed, with a mean error in a change of 0.92 eV, against a bar of 0.35 and 1.76 for predicting no change", "least_change_taken_as_resolved": "0.95 eV"}, "conduction offset": {"bar": "missed, with a mean error in a change of 0.70 eV, against a bar of 0.35 and 1.42 for predicting no change", "least_change_taken_as_resolved": "0.95 eV"}}}, "known_limit": "Our DFT code often warns that a k-mesh, which is shifted off Γ, lacks the crystal's symmetry. For 107 bulk crystals with that warning, the HSE06 gaps were within 0.1 eV of VASP's. Its effect on the slabs is untested.", "warnings": ["Under this face, AlInP₂'s ordered cell has planes with unlike shares of In and Al, where a random alloy's are alike. So its bare levels and the values belong to this ordering and ending, and needn't be the alloy's.", "AlInP₂ is a small ordered cell, which stands for a crystal whose mixed atoms are usually disordered. Its gap and band edges may differ from a random one's by a few tenths of an eV.", "Nothing tests how far the two crystals would react in time, or whether this interface could be grown. Other faces, endings or oxygen contents can give very different values."], "substrate": {"formula": "RbLaS2", "space_group": "R-3m", "lattice_lengths_A": [4.295, 4.295, 22.82], "face": "(10-14)", "cells_in_the_ending": 1, "outer_planes_before_relaxing": "RbLaS, S at 0.4 Å", "on_the_relaxed_bare_face": "each element's outermost atom lies at a depth of 0.0 Å for Rb, 0.0 Å for S and 0.3 Å for La", "hse06_gap_eV": 3.43, "r2scan_rvv10_gap_without_spin_orbit_coupling_eV": 2.92, "spin_orbit_coupling_included": true, "bare_ionisation_energy_eV": 5.3, "bare_electron_affinity_eV": 1.87}, "film": {"formula": "AlInP2", "space_group": "P-4m2", "lattice_lengths_A": [4.0, 4.0, 5.688], "face": "(100)", "cells_in_the_ending": 1, "outer_planes_before_relaxing": "AlP, InP at 2.0 Å", "on_the_relaxed_bare_face": "each element's outermost atom lies at a depth of 0.0 Å for P, 0.7 Å for Al and 2.2 Å for In", "note": "The lattice lengths are the unstrained crystal's, and the bare levels the strained film's.", "hse06_gap_eV": 2.19, "r2scan_rvv10_gap_without_spin_orbit_coupling_eV": 1.84, "spin_orbit_coupling_included": true, "bare_ionisation_energy_eV": 5.92, "bare_electron_affinity_eV": 3.73}, "fit": "7 cells of AlInP₂(100) on 4 of RbLaS₂(10-14), with [021] along [3-2-1-1], in 156.0 Å² and 236 atoms; the film is strained by +2.8% and −4.7% in the plane and +0.7% along its normal", "values": {"valence_offset_eV": 0.82, "conduction_offset_eV": -0.42, "work_of_separation_J_per_m2": 0.48, "shortest_distance_across_A": 2.31, "interface_dipole_eV": 1.44, "alignment": "straddling (type I), with the lower conduction edge in AlInP₂ and the higher valence edge in AlInP₂"}, "standard_errors": {"work_of_separation_J_per_m2": 0.02, "valence_offset_eV": 0.05, "conduction_offset_eV": 0.05, "interface_dipole_eV": 0.14, "shortest_distance_across_A": 0.14}, "definitions": {"valence_offset_eV": "The film's valence edge less the substrate's.", "conduction_offset_eV": "The film's conduction edge less the substrate's.", "work_of_separation_J_per_m2": "The energy to part the interface into two relaxed slabs, with the film still strained.", "shortest_distance_across_A": "The shortest distance between an atom of the substrate and one of the film.", "interface_dipole_eV": "How far joining raises the film's levels against the substrate's, from where a common vacuum level puts them.", "standard_errors": "Rough allowances for tied endings, a field in a slab, charge in r²SCAN's bands or a semimetal's gap on the k-mesh. They aren't statistical, and leave out the method's own error."}, "search": ["the learned potential PET-MAD, with D3's dispersion, relaxed 32 placings of 2 pairs of endings, and has a work of separation of 0.45 J/m² for this one", "RbLaS₂ ends, before relaxing and in one cell of its face, in RbLaS, S at 0.4 Å", "AlInP₂ ends, before relaxing and in one cell of its face, in AlP, InP at 2.0 Å", "AlInP₂'s indices are on its ordered cell's axes, and its (100) is the (110) face of its parent zincblende"], "other_endings": ["in the same DFT with AlInP₂ ending in InP, AlP at 2.0 Å, which ranks 0.03 J/m² behind: valence offset +0.72 eV, conduction offset −0.52 eV, dipole +1.16 eV and work of separation 0.45 J/m², with a bare ionisation energy of 5.74 eV for AlInP₂ and In–S nearest across (its joined cell's furthest atom, of In, moved 0.71 Å)", "another pair of endings ties with the first, in this ranking or in the potential's alone, so its values could have come first"], "bonding": "shortest distance across 2.31 Å (Al–S, the film's atom first); contacts within 1.17 times their covalent radii and 0.7 Å of both atoms' shortest: Al–S 1.3 per nm² at 2.31 Å, P–La 1.3 per nm² at 3.07–3.14 Å, P–Rb 3.2 per nm² at 3.20–3.82 Å, Al–Rb 0.6 per nm² at 3.72 Å", "structure": {"cell_A": [[4.295, 9.081, 0.0], [-12.886, 9.081, 0.0], [0.0, 0.0, 50.4]], "symbols": "S Rb La S S Rb La S S Rb La S S Rb La S S Rb La S S Rb La S S Rb La S S Rb La S S Rb La S S Rb La S S Rb La S S Rb La S S Rb La S S Rb La S S Rb La S S Rb La S S Rb La S S Rb La S S Rb La S S Rb La S S Rb La S S Rb La S S Rb La S S Rb La S In P Al P In P Al P In P Al P In P Al P In P Al P In P Al P In P Al P In P Al P In P Al P In P Al P In P Al P In P Al P In P Al P In P Al P In P Al P In P Al P In P Al P In P Al P In P Al P In P Al P In P Al P In P Al P In P Al P In P Al P In P Al P In P Al P In P Al P In P Al P In P Al P In P Al P In P Al P In P Al P In P Al P In P Al P In P Al P", "substrate_atoms": 96, "positions_from_the_learned_potential_A": [[-8.59, 10.62, 6.62], [-10.73, 7.98, 6.63], [-6.44, 12.43, 6.92], [-4.29, 14.43, 6.96], [-6.44, 12.62, 9.71], [-4.29, 10.03, 9.87], [-4.3, 14.62, 9.83], [-6.45, 16.55, 10.04], [-8.59, 14.65, 12.76], [-6.44, 12.07, 12.96], [-6.44, 16.61, 12.96], [-4.3, 9.48, 13.17], [-10.74, 7.6, 15.87], [-4.3, 14.1, 16.08], [-4.3, 9.56, 16.08], [-6.44, 11.51, 16.28], [-8.59, 9.58, 18.99], [-6.48, 16.1, 19.2], [-6.43, 11.57, 19.24], [-4.3, 13.6, 19.58], [-6.4, 11.55, 22.08], [-8.7, 9.13, 22.35], [-8.78, 13.43, 22.39], [-6.47, 15.0, 23.52], [-4.29, 10.62, 6.62], [-6.44, 7.98, 6.63], [-2.15, 12.43, 6.92], [-4.29, 5.35, 6.96], [-2.15, 12.62, 9.71], [0.0, 10.03, 9.87], [-4.3, 5.53, 9.83], [-6.45, 7.47, 10.04], [-4.3, 14.65, 12.76], [-2.15, 12.07, 12.96], [-6.44, 7.53, 12.96], [-0.0, 9.48, 13.17], [-6.44, 7.6, 15.87], [-4.3, 5.02, 16.08], [0.0, 9.56, 16.08], [-2.15, 11.51, 16.28], [-4.28, 9.64, 18.98], [-6.4, 7.08, 19.29], [-2.13, 11.6, 19.23], [-4.31, 4.49, 19.38], [-2.0, 11.71, 22.07], [-4.2, 9.07, 22.38], [-4.26, 13.38, 22.49], [-6.23, 6.46, 23.02], [0.0, 1.54, 6.62], [2.15, 7.98, 6.63], [-10.74, 12.43, 6.92], [-8.59, 14.43, 6.96], [-10.74, 12.62, 9.71], [-8.59, 10.03, 9.87], [-8.59, 14.62, 9.83], [2.14, 7.47, 10.04], [0.0, 5.57, 12.76], [-10.74, 12.07, 12.96], [2.15, 7.53, 12.96], [-8.59, 9.48, 13.17], [2.15, 7.6, 15.87], [-8.59, 14.1, 16.08], [-8.59, 9.56, 16.08], [-10.74, 11.51, 16.28], [-0.01, 0.49, 18.98], [2.13, 7.0, 19.14], [-10.75, 11.54, 19.2], [-8.58, 13.49, 19.47], [-10.9, 11.57, 22.04], [4.11, 9.03, 22.45], [-0.06, 4.63, 22.1], [2.11, 6.31, 22.25], [0.0, 10.62, 6.62], [-2.14, 7.98, 6.63], [-2.15, 3.35, 6.92], [0.0, 5.35, 6.96], [-2.15, 3.54, 9.71], [0.0, 0.94, 9.87], [-0.0, 5.53, 9.83], [-2.15, 7.47, 10.04], [-4.3, 5.57, 12.76], [-2.15, 2.99, 12.96], [-2.15, 7.53, 12.96], [-0.0, 0.4, 13.17], [-2.15, 7.6, 15.87], [-0.0, 5.02, 16.08], [-0.0, 0.48, 16.08], [-2.15, 2.43, 16.28], [-0.01, 9.63, 18.98], [-2.12, 7.04, 19.01], [-2.16, 2.47, 19.16], [-0.0, 4.41, 19.27], [-2.16, 2.62, 21.97], [0.09, 9.08, 22.53], [-4.1, 4.63, 22.22], [-2.1, 6.54, 22.04], [-9.79, 7.69, 43.19], [-5.91, 10.71, 43.78], [-6.97, 10.46, 41.67], [-7.95, 8.27, 41.62], [-9.4, 7.79, 39.57], [-5.74, 10.76, 39.62], [-6.94, 10.46, 37.59], [-7.92, 8.27, 37.59], [-9.38, 7.81, 35.58], [-5.71, 10.77, 35.58], [-6.94, 10.46, 33.57], [-7.92, 8.27, 33.57], [-9.38, 7.81, 31.55], [-5.71, 10.77, 31.55], [-6.95, 10.46, 29.58], [-7.89, 8.26, 29.56], [-9.31, 7.84, 27.52], [-5.66, 10.78, 27.61], [-7.26, 10.47, 25.94], [-8.09, 8.37, 25.4], [1.26, 10.28, 43.19], [0.84, 4.23, 43.78], [-0.22, 3.98, 41.67], [-1.2, 1.78, 41.62], [1.65, 10.39, 39.57], [1.01, 4.27, 39.62], [-0.19, 3.97, 37.59], [-1.17, 1.78, 37.59], [1.66, 10.4, 35.58], [1.04, 4.28, 35.58], [-0.19, 3.97, 33.57], [-1.17, 1.78, 33.57], [1.66, 10.4, 31.55], [1.04, 4.28, 31.55], [-0.22, 3.95, 29.59], [-1.22, 1.77, 29.51], [1.63, 10.35, 27.44], [1.08, 4.32, 27.64], [-0.56, 3.83, 26.09], [-1.24, 1.73, 25.35], [-10.4, 11.58, 43.19], [-6.53, 14.61, 43.78], [-7.58, 14.35, 41.67], [-8.56, 12.16, 41.62], [-10.01, 11.68, 39.57], [-6.35, 14.65, 39.62], [-7.55, 14.35, 37.59], [-8.53, 12.16, 37.59], [-9.99, 11.7, 35.58], [-6.33, 14.66, 35.58], [-7.55, 14.35, 33.57], [-8.53, 12.16, 33.57], [-9.99, 11.7, 31.55], [-6.33, 14.66, 31.55], [-7.55, 14.37, 29.54], [-8.53, 12.18, 29.51], [-9.91, 11.8, 27.39], [-6.28, 14.73, 27.56], [-7.5, 14.56, 25.54], [-8.5, 12.32, 25.3], [-3.65, 5.09, 43.19], [0.22, 8.12, 43.78], [-0.83, 7.87, 41.67], [-1.81, 5.67, 41.62], [-3.26, 5.2, 39.57], [0.4, 8.16, 39.62], [-0.8, 7.86, 37.59], [-1.79, 5.68, 37.59], [-3.24, 5.21, 35.58], [0.42, 8.18, 35.58], [-0.8, 7.86, 33.57], [-1.79, 5.68, 33.57], [-3.24, 5.21, 31.55], [0.42, 8.18, 31.55], [-0.85, 7.83, 29.59], [-1.84, 5.65, 29.5], [-3.29, 5.19, 27.43], [0.42, 8.11, 27.61], [-1.2, 7.65, 26.01], [-1.89, 5.52, 25.25], [1.87, 6.39, 43.19], [-11.43, 9.42, 43.78], [-12.49, 9.16, 41.67], [-9.18, 16.05, 41.62], [2.26, 6.49, 39.57], [-11.26, 9.46, 39.62], [-12.46, 9.16, 37.59], [-9.15, 16.05, 37.59], [2.28, 6.51, 35.58], [-11.24, 9.47, 35.58], [-12.46, 9.16, 33.57], [-9.15, 16.05, 33.57], [2.28, 6.51, 31.55], [-11.24, 9.47, 31.55], [-12.47, 9.18, 29.59], [-9.16, 16.07, 29.54], [2.34, 6.53, 27.45], [-11.12, 9.56, 27.69], [-12.77, 9.11, 26.16], [-9.23, 16.16, 25.39], [-4.27, 8.98, 43.19], [-0.39, 12.01, 43.78], [-1.44, 11.76, 41.67], [-2.43, 9.57, 41.62], [-3.88, 9.09, 39.57], [-0.22, 12.05, 39.62], [-1.42, 11.75, 37.59], [-2.4, 9.57, 37.59], [-3.86, 9.1, 35.58], [-0.19, 12.07, 35.58], [-1.42, 11.75, 33.57], [-2.4, 9.57, 33.57], [-3.86, 9.1, 31.55], [-0.19, 12.07, 31.55], [-1.45, 11.71, 29.58], [-2.45, 9.53, 29.49], [-3.91, 9.02, 27.42], [-0.2, 12.02, 27.58], [-1.82, 11.58, 25.96], [-2.47, 9.43, 25.28], [-4.88, 12.88, 43.19], [-5.3, 6.82, 43.78], [-6.35, 6.57, 41.67], [-3.04, 13.46, 41.62], [-4.49, 12.98, 39.57], [-5.13, 6.87, 39.62], [-6.33, 6.56, 37.59], [-3.01, 13.46, 37.59], [-4.47, 13.0, 35.58], [-5.1, 6.88, 35.58], [-6.33, 6.56, 33.57], [-3.01, 13.46, 33.57], [-4.47, 13.0, 31.55], [-5.1, 6.88, 31.55], [-6.3, 6.56, 29.48], [-3.01, 13.45, 29.53], [-4.48, 13.03, 27.51], [-5.18, 6.81, 27.33], [-6.61, 6.52, 25.31], [-3.18, 13.33, 25.37]], "relaxed_positions_A": [[-8.59, 10.62, 6.62], [-10.73, 7.98, 6.63], [-6.44, 12.43, 6.92], [-4.29, 14.43, 6.96], [-6.44, 12.62, 9.71], [-4.29, 10.03, 9.87], [-4.3, 14.62, 9.83], [-6.45, 16.55, 10.04], [-8.59, 14.65, 12.76], [-6.44, 12.07, 12.96], [-6.44, 16.61, 12.96], [-4.3, 9.48, 13.17], [-10.74, 7.6, 15.87], [-4.3, 14.1, 16.08], [-4.3, 9.56, 16.08], [-6.44, 11.51, 16.28], [-8.58, 9.58, 19.0], [-6.48, 16.11, 19.19], [-6.42, 11.57, 19.24], [-4.28, 13.6, 19.61], [-6.4, 11.54, 22.1], [-8.71, 9.07, 22.34], [-8.75, 13.42, 22.38], [-6.47, 15.01, 23.53], [-4.29, 10.62, 6.62], [-6.44, 7.98, 6.63], [-2.15, 12.43, 6.92], [-4.29, 5.35, 6.96], [-2.15, 12.62, 9.71], [0.0, 10.03, 9.87], [-4.3, 5.53, 9.83], [-6.45, 7.47, 10.04], [-4.3, 14.65, 12.76], [-2.15, 12.07, 12.96], [-6.44, 7.53, 12.96], [0.0, 9.48, 13.17], [-6.44, 7.6, 15.87], [-4.3, 5.02, 16.08], [0.0, 9.56, 16.08], [-2.15, 11.51, 16.28], [-4.27, 9.64, 18.99], [-6.4, 7.08, 19.29], [-2.12, 11.59, 19.24], [-4.3, 4.5, 19.41], [-1.98, 11.71, 22.11], [-4.18, 9.07, 22.4], [-4.26, 13.38, 22.51], [-6.24, 6.47, 23.03], [0.0, 1.54, 6.62], [2.15, 7.98, 6.63], [-10.74, 12.43, 6.92], [-8.59, 14.43, 6.96], [-10.74, 12.62, 9.71], [-8.59, 10.03, 9.87], [-8.59, 14.62, 9.83], [2.14, 7.47, 10.04], [0.0, 5.57, 12.76], [-10.74, 12.07, 12.96], [2.15, 7.53, 12.96], [-8.59, 9.48, 13.17], [2.15, 7.6, 15.87], [-8.59, 14.1, 16.08], [-8.59, 9.56, 16.08], [-10.74, 11.51, 16.28], [-0.0, 0.5, 18.99], [2.13, 7.01, 19.12], [-10.74, 11.54, 19.19], [-8.56, 13.49, 19.48], [-10.89, 11.58, 22.05], [4.12, 9.04, 22.46], [-0.02, 4.63, 22.1], [2.16, 6.32, 22.23], [0.0, 10.62, 6.62], [-2.14, 7.98, 6.63], [-2.15, 3.35, 6.92], [0.0, 5.35, 6.96], [-2.15, 3.54, 9.71], [0.0, 0.94, 9.87], [-0.0, 5.53, 9.83], [-2.15, 7.47, 10.04], [-4.3, 5.57, 12.76], [-2.15, 2.99, 12.96], [-2.15, 7.53, 12.96], [0.0, 0.4, 13.17], [-2.15, 7.6, 15.87], [0.0, 5.02, 16.08], [0.0, 0.48, 16.08], [-2.15, 2.43, 16.28], [-0.01, 9.63, 18.99], [-2.11, 7.05, 19.02], [-2.15, 2.47, 19.17], [0.01, 4.42, 19.28], [-2.14, 2.64, 22.0], [0.1, 9.1, 22.5], [-4.09, 4.62, 22.24], [-2.08, 6.55, 22.08], [-9.8, 7.69, 43.21], [-5.92, 10.71, 43.8], [-6.98, 10.46, 41.7], [-7.96, 8.27, 41.64], [-9.41, 7.79, 39.59], [-5.75, 10.76, 39.64], [-6.95, 10.46, 37.61], [-7.93, 8.27, 37.62], [-9.39, 7.81, 35.6], [-5.72, 10.77, 35.6], [-6.95, 10.46, 33.59], [-7.93, 8.27, 33.59], [-9.39, 7.81, 31.58], [-5.72, 10.77, 31.58], [-6.96, 10.46, 29.59], [-7.9, 8.26, 29.58], [-9.31, 7.85, 27.52], [-5.67, 10.79, 27.62], [-7.25, 10.47, 25.93], [-8.08, 8.38, 25.4], [1.25, 10.28, 43.21], [0.83, 4.23, 43.8], [-0.23, 3.98, 41.7], [-1.21, 1.78, 41.64], [1.64, 10.39, 39.59], [1.0, 4.27, 39.64], [-0.2, 3.97, 37.61], [-1.18, 1.78, 37.62], [1.66, 10.4, 35.6], [1.03, 4.28, 35.6], [-0.2, 3.97, 33.59], [-1.18, 1.78, 33.59], [1.66, 10.4, 31.58], [1.03, 4.28, 31.58], [-0.22, 3.95, 29.6], [-1.23, 1.77, 29.52], [1.61, 10.34, 27.46], [1.06, 4.31, 27.62], [-0.62, 3.82, 26.1], [-1.27, 1.7, 25.36], [-10.41, 11.58, 43.21], [-6.53, 14.61, 43.8], [-7.59, 14.35, 41.7], [-8.57, 12.16, 41.64], [-10.02, 11.68, 39.59], [-6.36, 14.65, 39.64], [-7.56, 14.35, 37.61], [-8.54, 12.16, 37.62], [-10.0, 11.7, 35.6], [-6.34, 14.66, 35.6], [-7.56, 14.35, 33.59], [-8.54, 12.16, 33.59], [-10.0, 11.7, 31.58], [-6.34, 14.66, 31.58], [-7.55, 14.37, 29.55], [-8.56, 12.18, 29.52], [-9.92, 11.81, 27.38], [-6.29, 14.74, 27.57], [-7.5, 14.55, 25.54], [-8.49, 12.32, 25.31], [-3.66, 5.09, 43.21], [0.22, 8.12, 43.8], [-0.84, 7.87, 41.7], [-1.82, 5.67, 41.64], [-3.27, 5.2, 39.59], [0.39, 8.16, 39.64], [-0.81, 7.86, 37.61], [-1.79, 5.67, 37.62], [-3.25, 5.21, 35.6], [0.41, 8.17, 35.6], [-0.81, 7.86, 33.59], [-1.79, 5.67, 33.59], [-3.25, 5.21, 31.58], [0.41, 8.17, 31.58], [-0.85, 7.83, 29.61], [-1.85, 5.64, 29.52], [-3.32, 5.19, 27.46], [0.38, 8.11, 27.6], [-1.24, 7.64, 25.98], [-1.96, 5.51, 25.26], [1.86, 6.39, 43.21], [-11.44, 9.42, 43.8], [-12.5, 9.16, 41.7], [-9.19, 16.05, 41.64], [2.25, 6.49, 39.59], [-11.27, 9.46, 39.64], [-12.47, 9.16, 37.61], [-9.16, 16.05, 37.62], [2.27, 6.51, 35.6], [-11.24, 9.47, 35.6], [-12.47, 9.16, 33.59], [-9.16, 16.05, 33.59], [2.27, 6.51, 31.58], [-11.24, 9.47, 31.58], [-12.48, 9.17, 29.6], [-9.18, 16.06, 29.55], [2.32, 6.53, 27.45], [-11.13, 9.56, 27.68], [-12.8, 9.09, 26.17], [-9.24, 16.13, 25.39], [-4.28, 8.98, 43.21], [-0.4, 12.01, 43.8], [-1.45, 11.76, 41.7], [-2.44, 9.57, 41.64], [-3.88, 9.09, 39.59], [-0.23, 12.05, 39.64], [-1.43, 11.75, 37.61], [-2.41, 9.57, 37.62], [-3.87, 9.1, 35.6], [-0.2, 12.07, 35.6], [-1.43, 11.75, 33.59], [-2.41, 9.57, 33.59], [-3.87, 9.1, 31.58], [-0.2, 12.07, 31.58], [-1.46, 11.71, 29.6], [-2.47, 9.52, 29.51], [-3.91, 9.02, 27.43], [-0.23, 12.02, 27.58], [-1.83, 11.58, 25.93], [-2.51, 9.44, 25.28], [-4.89, 12.88, 43.21], [-5.31, 6.82, 43.8], [-6.36, 6.57, 41.7], [-3.05, 13.46, 41.64], [-4.5, 12.98, 39.59], [-5.14, 6.86, 39.64], [-6.34, 6.56, 37.61], [-3.02, 13.46, 37.62], [-4.48, 13.0, 35.6], [-5.11, 6.88, 35.6], [-6.34, 6.56, 33.59], [-3.02, 13.46, 33.59], [-4.48, 13.0, 31.58], [-5.11, 6.88, 31.58], [-6.3, 6.56, 29.51], [-3.02, 13.45, 29.55], [-4.48, 13.04, 27.52], [-5.2, 6.83, 27.35], [-6.62, 6.53, 25.31], [-3.18, 13.35, 25.38]], "largest_force_eV_per_A": 0.035}, "run_times": ["structure search with the learned potential PET-MAD and D3 (236 atoms): 558 s on 16 vCPUs (AMD EPYC).", "r²SCAN+rVV10 potentials and edges of a bulk crystal in our DFT code, 2 runs (4 atoms): 5 to 6 s each on 16 vCPUs (AMD EPYC).", "HSE06 band edges of a bulk crystal in our DFT code, 2 runs (4 atoms): 7 to 11 s each on 16 vCPUs (AMD EPYC).", "r²SCAN+rVV10 relaxation of a slab in our DFT code, 5 runs (96 to 236 atoms): 108 to 1,199 s each on 16 vCPUs (Intel Xeon).", "r²SCAN+rVV10 single point of a slab in our DFT code, 5 runs (96 to 236 atoms): 66 to 270 s each on 16 vCPUs (Intel Xeon)."]}